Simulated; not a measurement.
{"material": "R-3m KPrTe₂(10-14) on F-43m AlP(110)", "family": "junctions of semiconductors and insulators", "design": {"substrate": "AlP", "film": "KPrTe2", "fit": 1}, "method": "One abrupt interface between two stoichiometric slabs in vacuum, at 0 K, with the film strained to the substrate. Indices are on the axes of each space group's standard setting. Each crystal was relaxed beforehand in r²SCAN+rVV10 in VASP. The learned potential PET-MAD ranked its faces and endings, and with D3 chose the arrangement, and but for magnetic metals and some other magnets set the film's thinning and inner displacements and each slab's far face, which DFT holds as they are. r²SCAN+rVV10 in our DFT code (PAW, 480 eV, dipole correction) relaxed up to 6 Å on each side of the interface, and the same atoms of each slab alone, for up to three pairs of endings. The values are those of the pair with the highest work of separation less the cost of its two cuts, which is the potential's less what the bare slabs gain in DFT. Band edges are those of the unstrained bulk crystals in HSE06, plus any spin–orbit shift from r²SCAN in VASP, lined up by the atoms' potentials in each slab's middle, and followed to the interface along any field there.", "check_against_measurements": {"summary": "The valence offsets were compared with published measurements on 103 pairs, whatever face was measured, and the conduction offsets on 40, many of them derived from measured gaps. They were 0.91 and 0.93 eV off (root mean square). Half of the valence offsets were within 0.38 eV, but 19 missed by over 1 eV, and the worst by 3.9 eV. Sorted afterwards, those with a face that is said to be made neutral by a partly filled plane, or with a warning of a field, did no better than predicting no change, and those with a gap of over 6 eV were about 1.2 eV off. The work and the dipole are unchecked. About a fifth of the library was added after this comparison: most of its magnets, ordered alloys and semimetals, every crystal of over 24 atoms, and those with Pr, Nd or a noble gas.", "properties": {"valence offset": {"bar": "missed, with a mean error in a change of 0.92 eV, against a bar of 0.35 and 1.76 for predicting no change", "least_change_taken_as_resolved": "0.95 eV"}, "conduction offset": {"bar": "missed, with a mean error in a change of 0.70 eV, against a bar of 0.35 and 1.42 for predicting no change", "least_change_taken_as_resolved": "0.95 eV"}}}, "known_limit": "Our DFT code often warns that a k-mesh, which is shifted off Γ, lacks the crystal's symmetry. For 107 bulk crystals with that warning, the HSE06 gaps were within 0.1 eV of VASP's. Its effect on the slabs is untested.", "warnings": ["The 4f electrons of Pr are held in the core, as for a trivalent atom, by pslibrary's PAW files with an added f projector that was set by agreement with VASP.", "In real KPrTe₂, 4f levels can lie inside this gap, which may then be narrower, and neither code has them.", "Nothing tests how far the two crystals would react in time, or whether this interface could be grown. Other faces, endings or oxygen contents can give very different values."], "substrate": {"formula": "AlP", "space_group": "F-43m", "lattice_lengths_A": [5.464, 5.464, 5.464], "face": "(110)", "cells_in_the_ending": 1, "outer_planes_before_relaxing": "AlP, AlP at 1.9 Å", "on_the_relaxed_bare_face": "each element's outermost atom lies at a depth of 0.0 Å for P and 0.6 Å for Al", "hse06_gap_eV": 2.27, "r2scan_rvv10_gap_without_spin_orbit_coupling_eV": 1.86, "spin_orbit_coupling_included": false, "bare_ionisation_energy_eV": 6.29, "bare_electron_affinity_eV": 4.02}, "film": {"formula": "KPrTe2", "space_group": "R-3m", "lattice_lengths_A": [4.626, 4.626, 24.361], "face": "(10-14)", "cells_in_the_ending": 1, "outer_planes_before_relaxing": "KPrTe₂, KPrTe₂ at 3.5 Å", "on_the_relaxed_bare_face": "each element's outermost atom lies at a depth of 0.0 Å for Te, 0.1 Å for K and 0.5 Å for Pr", "note": "The lattice lengths are the unstrained crystal's, and the bare levels the strained film's.", "hse06_gap_eV": 1.6, "r2scan_rvv10_gap_without_spin_orbit_coupling_eV": 1.53, "spin_orbit_coupling_included": true, "bare_ionisation_energy_eV": 4.67, "bare_electron_affinity_eV": 3.07}, "fit": "3 cells of KPrTe₂(10-14) on 6 of AlP(110), with [20-2-1] along [1-1-1], in 126.6 Å² and 204 atoms; the film is strained by −2.6% and −3.6% in the plane and +1.2% along its normal", "values": {"valence_offset_eV": 1.08, "conduction_offset_eV": 0.42, "work_of_separation_J_per_m2": 0.39, "shortest_distance_across_A": 2.73, "interface_dipole_eV": -0.53, "alignment": "staggered (type II), with the lower conduction edge in AlP and the higher valence edge in KPrTe₂"}, "standard_errors": {}, "definitions": {"valence_offset_eV": "The film's valence edge less the substrate's.", "conduction_offset_eV": "The film's conduction edge less the substrate's.", "work_of_separation_J_per_m2": "The energy to part the interface into two relaxed slabs, with the film still strained.", "shortest_distance_across_A": "The shortest distance between an atom of the substrate and one of the film.", "interface_dipole_eV": "How far joining raises the film's levels against the substrate's, from where a common vacuum level puts them."}, "search": ["the learned potential PET-MAD, with D3's dispersion, relaxed 32 placings, and has a work of separation of 0.39 J/m² for this one", "AlP ends, before relaxing and in one cell of its face, in AlP, AlP at 1.9 Å", "KPrTe₂ ends, before relaxing and in one cell of its face, in KPrTe₂, KPrTe₂ at 3.5 Å", "the potential has no spin, and was given La in place of Pr"], "other_endings": [], "bonding": "shortest distance across 2.73 Å (Te–Al, the film's atom first); contacts within 1.17 times their covalent radii and 0.7 Å of both atoms' shortest: Te–Al 1.6 per nm² at 2.73–2.80 Å, Pr–P 2.4 per nm² at 3.16–3.35 Å, K–P 1.6 per nm² at 3.24–3.43 Å, Pr–Al 0.8 per nm² at 3.55 Å, K–Al 0.8 per nm² at 3.79 Å", "structure": {"cell_A": [[7.727, 5.464, 0.0], [-7.727, 10.927, 0.0], [0.0, 0.0, 56.0]], "symbols": "Al P Al P Al P Al P Al P Al P Al P Al P Al P Al P Al P Al P Al P Al P Al P Al P Al P Al P Al P Al P Al P Al P Al P Al P Al P Al P Al P Al P Al P Al P Al P Al P Al P Al P Al P Al P Al P Al P Al P Al P Al P Al P Al P Al P Al P Al P Al P Al P Al P Al P Al P Al P Al P Al P Al P Al P Al P Al P Al P Al P Te K Pr Te Te K Pr Te Te K Pr Te Te K Pr Te Te K Pr Te Te K Pr Te Te K Pr Te Te K Pr Te Te K Pr Te Te K Pr Te Te K Pr Te Te K Pr Te Te K Pr Te Te K Pr Te Te K Pr Te Te K Pr Te Te K Pr Te Te K Pr Te Te K Pr Te Te K Pr Te Te K Pr Te", "substrate_atoms": 120, "positions_from_the_learned_potential_A": [[-1.94, 7.79, 7.92], [-3.87, 6.69, 7.31], [-3.86, 5.47, 9.33], [-1.93, 9.56, 9.43], [-1.93, 8.18, 11.36], [-3.86, 6.81, 11.32], [3.86, 10.93, 13.27], [-1.93, 9.56, 13.27], [-1.93, 8.2, 15.2], [-3.86, 6.83, 15.2], [3.86, 10.93, 17.13], [-1.93, 9.56, 17.13], [-1.93, 8.2, 19.07], [-3.86, 6.83, 19.07], [-3.86, 5.46, 20.97], [-1.92, 9.51, 21.04], [-1.91, 8.24, 23.08], [-3.84, 6.83, 22.94], [3.89, 10.48, 24.37], [-1.93, 9.59, 25.05], [-1.94, 13.25, 7.92], [-3.87, 12.15, 7.31], [-3.86, 10.93, 9.33], [5.79, 4.1, 9.43], [-1.93, 13.64, 11.36], [-3.86, 12.27, 11.32], [-3.86, 10.93, 13.27], [-1.93, 15.02, 13.27], [-1.93, 13.66, 15.2], [-3.86, 12.29, 15.2], [-3.86, 10.93, 17.13], [5.8, 4.1, 17.13], [-1.93, 13.66, 19.07], [-3.86, 12.29, 19.07], [-3.84, 10.9, 20.98], [-1.93, 15.01, 21.01], [-1.99, 13.64, 22.97], [-3.87, 12.23, 22.93], [-3.98, 10.81, 24.83], [-2.0, 14.96, 24.96], [1.93, 2.33, 7.92], [-0.0, 1.22, 7.31], [-0.0, 0.0, 9.33], [1.93, 4.1, 9.43], [1.93, 2.72, 11.36], [0.0, 1.34, 11.32], [0.0, 0.0, 13.27], [1.93, 4.1, 13.27], [1.93, 2.73, 15.2], [0.0, 1.37, 15.2], [0.0, 0.0, 17.13], [1.93, 4.1, 17.13], [1.93, 2.73, 19.07], [-0.0, 1.37, 19.07], [0.01, 16.38, 20.97], [1.92, 4.1, 21.0], [1.99, 2.7, 22.91], [0.01, 1.38, 22.92], [0.01, 15.93, 24.34], [2.06, 3.98, 24.87], [1.93, 7.79, 7.92], [-0.0, 6.69, 7.31], [-0.0, 5.47, 9.33], [1.93, 9.56, 9.43], [1.93, 8.18, 11.36], [0.0, 6.81, 11.32], [-0.0, 5.46, 13.27], [1.93, 9.56, 13.27], [1.93, 8.2, 15.2], [0.0, 6.83, 15.2], [-0.0, 5.46, 17.13], [1.93, 9.56, 17.13], [1.93, 8.2, 19.07], [0.0, 6.83, 19.07], [-0.01, 5.5, 21.04], [1.92, 9.55, 21.02], [1.87, 8.16, 22.96], [-0.03, 6.77, 23.09], [0.02, 5.15, 24.92], [1.91, 9.42, 24.97], [1.93, 13.25, 7.92], [-0.0, 12.15, 7.31], [-0.0, 10.93, 9.33], [-5.8, 9.56, 9.43], [1.93, 13.64, 11.36], [0.0, 12.27, 11.32], [-0.0, 10.93, 13.27], [-5.8, 9.56, 13.27], [1.93, 13.66, 15.2], [-0.0, 12.29, 15.2], [-0.0, 10.93, 17.13], [-5.8, 9.56, 17.13], [1.93, 13.66, 19.07], [-0.0, 12.29, 19.07], [-0.02, 10.91, 20.96], [-5.79, 9.55, 20.99], [-5.77, 8.19, 22.94], [-0.0, 12.34, 22.86], [0.0, 10.59, 24.35], [-5.82, 9.35, 24.95], [5.79, 7.79, 7.92], [3.86, 6.69, 7.31], [3.86, 5.47, 9.33], [-1.93, 4.1, 9.43], [5.8, 8.18, 11.36], [3.86, 6.81, 11.32], [3.86, 5.46, 13.27], [-1.93, 4.1, 13.27], [5.8, 8.2, 15.2], [3.86, 6.83, 15.2], [3.86, 5.46, 17.13], [-1.93, 4.1, 17.13], [5.8, 8.2, 19.07], [3.86, 6.83, 19.07], [3.86, 5.44, 20.92], [-1.92, 4.11, 20.99], [-1.9, 2.77, 22.94], [3.87, 6.92, 22.77], [3.88, 5.15, 24.18], [-1.95, 3.87, 25.01], [-0.67, 3.98, 48.69], [0.1, 7.26, 48.45], [4.06, 10.06, 48.21], [3.49, 6.93, 48.28], [6.56, 6.37, 45.07], [-0.41, 4.17, 45.06], [3.43, 6.88, 45.03], [0.33, 7.42, 44.88], [3.44, 6.89, 41.78], [4.19, 10.16, 41.61], [0.33, 7.44, 41.61], [-0.21, 4.34, 41.45], [2.98, 3.83, 38.39], [3.73, 7.1, 38.23], [-0.13, 4.38, 38.23], [-3.25, 4.92, 38.07], [-0.06, 4.41, 35.0], [0.69, 7.69, 34.84], [-3.17, 4.96, 34.84], [4.02, 7.33, 34.68], [-0.57, 1.36, 31.57], [0.16, 4.64, 31.35], [4.04, 7.29, 31.34], [0.98, 7.89, 31.21], [4.07, 7.32, 28.09], [-2.9, 5.15, 28.09], [0.99, 8.09, 27.88], [0.44, 5.05, 27.69], [-5.83, 11.27, 48.69], [2.68, 3.62, 48.45], [6.64, 6.42, 48.21], [-1.66, 14.21, 48.28], [1.41, 13.65, 45.07], [-5.56, 11.45, 45.06], [-1.72, 14.17, 45.03], [2.9, 3.78, 44.88], [-1.71, 14.17, 41.78], [6.77, 6.52, 41.61], [2.9, 3.79, 41.61], [-5.36, 11.62, 41.45], [-2.17, 11.11, 38.39], [-1.42, 14.39, 38.23], [-5.28, 11.66, 38.23], [-0.67, 1.28, 38.07], [-5.21, 11.7, 35.0], [3.27, 4.05, 34.84], [-0.6, 1.32, 34.84], [-1.13, 14.61, 34.68], [-5.74, 8.64, 31.64], [-4.99, 11.88, 31.41], [-1.15, 14.63, 31.42], [3.45, 4.18, 31.01], [-1.02, 14.59, 28.31], [-0.33, 1.62, 27.61], [3.65, 4.23, 27.63], [-4.57, 12.03, 27.21], [-3.25, 7.63, 48.69], [-2.47, 10.91, 48.45], [1.48, 13.7, 48.21], [0.92, 10.57, 48.28], [3.99, 10.01, 45.07], [-2.99, 7.81, 45.06], [0.85, 10.53, 45.03], [-2.25, 11.06, 44.88], [0.87, 10.53, 41.78], [1.62, 13.81, 41.61], [-2.25, 11.08, 41.61], [-2.78, 7.98, 41.45], [0.4, 7.47, 38.39], [1.16, 10.75, 38.23], [-2.71, 8.02, 38.23], [-5.82, 8.56, 38.07], [-2.64, 8.05, 35.0], [-1.88, 11.33, 34.84], [-5.75, 8.6, 34.84], [1.44, 10.97, 34.68], [-3.16, 4.95, 31.61], [-2.36, 8.24, 31.67], [1.47, 10.99, 31.45], [-1.67, 11.52, 31.32], [1.48, 11.16, 28.25], [-5.4, 8.86, 28.15], [-1.63, 11.4, 28.12], [-2.08, 8.37, 28.41]], "relaxed_positions_A": [[-1.94, 7.79, 7.92], [-3.87, 6.69, 7.31], [-3.86, 5.47, 9.33], [-1.93, 9.56, 9.43], [-1.93, 8.18, 11.36], [-3.86, 6.81, 11.32], [3.86, 10.93, 13.27], [-1.93, 9.56, 13.27], [-1.93, 8.2, 15.2], [-3.86, 6.83, 15.2], [3.86, 10.93, 17.13], [-1.93, 9.56, 17.13], [-1.93, 8.2, 19.07], [-3.86, 6.83, 19.07], [-3.86, 5.46, 20.99], [-1.93, 9.5, 21.03], [-1.9, 8.24, 23.08], [-3.84, 6.83, 22.95], [3.86, 10.49, 24.42], [-1.94, 9.58, 25.02], [-1.94, 13.25, 7.92], [-3.87, 12.15, 7.31], [-3.86, 10.93, 9.33], [5.79, 4.1, 9.43], [-1.93, 13.64, 11.36], [-3.86, 12.27, 11.32], [-3.86, 10.93, 13.27], [-1.93, 15.02, 13.27], [-1.93, 13.66, 15.2], [-3.86, 12.29, 15.2], [-3.86, 10.93, 17.13], [5.8, 4.1, 17.13], [-1.93, 13.66, 19.07], [-3.86, 12.29, 19.07], [-3.84, 10.9, 21.0], [-1.93, 15.0, 21.02], [-1.99, 13.64, 22.99], [-3.87, 12.23, 22.95], [-3.96, 10.82, 24.85], [-2.01, 14.97, 24.97], [1.93, 2.33, 7.92], [-0.0, 1.22, 7.31], [-0.0, 0.0, 9.33], [1.93, 4.1, 9.43], [1.93, 2.72, 11.36], [0.0, 1.34, 11.32], [0.0, 0.0, 13.27], [1.93, 4.1, 13.27], [1.93, 2.73, 15.2], [0.0, 1.37, 15.2], [0.0, 0.0, 17.13], [1.93, 4.1, 17.13], [1.93, 2.73, 19.07], [0.0, 1.37, 19.07], [0.01, 16.39, 20.99], [1.92, 4.1, 21.0], [2.01, 2.72, 22.94], [0.02, 1.39, 22.94], [0.02, 15.96, 24.4], [2.08, 4.0, 24.91], [1.93, 7.79, 7.92], [-0.0, 6.69, 7.31], [-0.0, 5.47, 9.33], [1.93, 9.56, 9.43], [1.93, 8.18, 11.36], [0.0, 6.81, 11.32], [0.0, 5.46, 13.27], [1.93, 9.56, 13.27], [1.93, 8.2, 15.2], [0.0, 6.83, 15.2], [0.0, 5.46, 17.13], [1.93, 9.56, 17.13], [1.93, 8.2, 19.07], [0.0, 6.83, 19.07], [-0.01, 5.5, 21.05], [1.91, 9.55, 21.02], [1.86, 8.17, 22.98], [-0.03, 6.76, 23.1], [0.04, 5.17, 24.95], [1.9, 9.39, 25.01], [1.93, 13.25, 7.92], [-0.0, 12.15, 7.31], [-0.0, 10.93, 9.33], [-5.8, 9.56, 9.43], [1.93, 13.64, 11.36], [0.0, 12.27, 11.32], [0.0, 10.93, 13.27], [-5.8, 9.56, 13.27], [1.93, 13.66, 15.2], [0.0, 12.29, 15.2], [0.0, 10.93, 17.13], [-5.8, 9.56, 17.13], [1.93, 13.66, 19.07], [0.0, 12.29, 19.07], [-0.02, 10.92, 20.98], [-5.79, 9.55, 21.0], [-5.77, 8.19, 22.96], [-0.0, 12.34, 22.89], [0.0, 10.6, 24.42], [-5.81, 9.37, 24.96], [5.79, 7.79, 7.92], [3.86, 6.69, 7.31], [3.86, 5.47, 9.33], [-1.93, 4.1, 9.43], [5.8, 8.18, 11.36], [3.86, 6.81, 11.32], [3.86, 5.46, 13.27], [-1.93, 4.1, 13.27], [5.8, 8.2, 15.2], [3.86, 6.83, 15.2], [3.86, 5.46, 17.13], [-1.93, 4.1, 17.13], [5.8, 8.2, 19.07], [3.86, 6.83, 19.07], [3.86, 5.44, 20.94], [-1.92, 4.11, 21.0], [-1.9, 2.79, 22.97], [3.87, 6.95, 22.77], [3.89, 5.19, 24.21], [-1.95, 3.9, 25.03], [-0.77, 3.92, 48.63], [0.01, 7.2, 48.39], [3.96, 9.99, 48.16], [3.4, 6.86, 48.23], [6.47, 6.3, 45.01], [-0.51, 4.1, 45.0], [3.33, 6.82, 44.97], [0.23, 7.35, 44.82], [3.35, 6.82, 41.72], [4.1, 10.1, 41.56], [0.23, 7.37, 41.56], [-0.3, 4.27, 41.4], [2.88, 3.76, 38.33], [3.64, 7.04, 38.17], [-0.23, 4.31, 38.17], [-3.34, 4.85, 38.01], [-0.16, 4.34, 34.95], [0.6, 7.62, 34.78], [-3.27, 4.89, 34.78], [3.92, 7.26, 34.62], [-0.6, 1.34, 31.53], [0.14, 4.63, 31.35], [4.01, 7.26, 31.31], [0.97, 7.89, 31.19], [4.08, 7.31, 28.06], [-2.89, 5.15, 28.08], [1.0, 8.1, 27.97], [0.46, 5.05, 27.72], [-5.92, 11.2, 48.63], [2.58, 3.55, 48.39], [6.54, 6.35, 48.16], [-1.75, 14.14, 48.23], [1.32, 13.58, 45.01], [-5.66, 11.39, 45.0], [-1.82, 14.1, 44.97], [2.81, 3.71, 44.82], [-1.81, 14.1, 41.72], [6.67, 6.45, 41.56], [2.81, 3.73, 41.56], [-5.46, 11.55, 41.4], [-2.27, 11.04, 38.33], [-1.51, 14.32, 38.17], [-5.38, 11.59, 38.17], [-0.77, 1.21, 38.01], [-5.31, 11.63, 34.95], [3.17, 3.98, 34.78], [-0.69, 1.25, 34.78], [-1.23, 14.54, 34.62], [-5.77, 8.62, 31.61], [-5.02, 11.86, 31.39], [-1.17, 14.63, 31.41], [3.44, 4.16, 30.94], [-1.0, 14.57, 28.31], [-0.3, 1.62, 27.75], [3.69, 4.23, 27.61], [-4.52, 12.03, 27.24], [-3.35, 7.56, 48.63], [-2.57, 10.84, 48.39], [1.39, 13.63, 48.16], [0.82, 10.5, 48.23], [3.89, 9.94, 45.01], [-3.08, 7.74, 45.0], [0.76, 10.46, 44.97], [-2.34, 11.0, 44.82], [0.77, 10.46, 41.72], [1.52, 13.74, 41.56], [-2.34, 11.01, 41.56], [-2.88, 7.91, 41.4], [0.31, 7.4, 38.33], [1.06, 10.68, 38.17], [-2.8, 7.95, 38.17], [-5.92, 8.5, 38.01], [-2.73, 7.99, 34.95], [-1.98, 11.26, 34.78], [-5.84, 8.54, 34.78], [1.35, 10.9, 34.62], [-3.18, 4.92, 31.57], [-2.39, 8.2, 31.63], [1.47, 10.97, 31.44], [-1.68, 11.5, 31.37], [1.47, 11.16, 28.23], [-5.39, 8.87, 28.14], [-1.61, 11.42, 28.28], [-2.07, 8.37, 28.37]], "largest_force_eV_per_A": 0.036}, "run_times": ["structure search with the learned potential PET-MAD and D3 (204 atoms): 329 s on 16 vCPUs (Intel Xeon).", "r²SCAN+rVV10 potentials and edges of a bulk crystal in our DFT code, 2 runs (2 to 4 atoms): 7 to 12 s each on 16 vCPUs (AMD EPYC, Intel Xeon).", "HSE06 band edges of a bulk crystal in our DFT code (2 atoms): 4 s on 16 vCPUs (AMD EPYC).", "HSE06 band edges of a bulk crystal in our DFT code (4 atoms): 36 s on 16 vCPUs (AMD EPYC).", "r²SCAN+rVV10 relaxation of a slab in our DFT code, 3 runs (84 to 204 atoms): 105 to 1,315 s each on 16 vCPUs (Intel Xeon).", "r²SCAN+rVV10 single point of a slab in our DFT code, 3 runs (84 to 204 atoms): 38 to 430 s each on 16 vCPUs (Intel Xeon)."]}